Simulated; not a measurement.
{"reaction": "Hf(N(CH3)2)3Cp + SiH3NHSiH3 → Hf(N(SiH3)2)(N(CH3)2)2Cp + HN(CH3)2", "site": "SiH3NHSiH3 stands for an imide bridge. The surface is silicon nitride.", "what": "Exchange. It breaks Hf–N and H–N, and makes Hf–N and H–N.", "abbreviations": {"Cp": "cyclopentadienyl, C5H5"}, "about": "In area-selective deposition, unwanted growth often starts at a few sites or flaws of the surface that should stay bare. This is one first reaction at such a site, of a precursor, a fragment of one, an inhibitor, a co-reactant or a by-product. The second reactant is a small molecule that stands for one site of a surface, and its other groups only cap the bonds that would go on into the solid. It's free in the gas, so it lacks the solid's stiffness, crowding and neighbouring sites, and a cap that bends round and binds can set a value or a trend. Each molecule is taken as a monomer, though some dimerise, as many of Al's do. The entropies and rates are those of two free molecules, so they don't give a chance of sticking to a surface. The reaction was listed by rule, so the same pair may react faster in another way, and its molecules may never have been made. A complex may be held by a cap, and needn't be the lowest. Formulas show which atoms were joined at the start, and no multiple bonds.", "method": {"program": "PySCF 2.15.1, in Gaussian basis sets with density fitting. Elements beyond Kr have scalar-relativistic core potentials, and lighter ones no relativity.", "search": "The learned potential OrbMol-v2 searched each molecule's shapes, conformers and spins. It sought the path from random guesses with the bonds half made, and by drawing the free molecules together, and followed each saddle down on both sides. Isomers of one complex are taken to interconvert freely.", "structures": "The lowest few forms of each molecule and the lowest path's saddles were relaxed in ωB97X-D3(BJ), in def2-TZVP with def2-SVP on C and H. So were that path's intermediates, and the reactants' complex and the deepest one where the potential binds them by over 34 kJ/mol, in one whole spin. That functional also gave the harmonic vibrations (by finite differences), the dipoles, the Mayer bond orders and the Hirshfeld charges, whose free atoms are spherical, spin-restricted Hartree–Fock ones.", "energies": "Single points on those structures in def2-TZVPD, with no counterpoise correction. ωB97M-V is the main method, and each molecule has the spin that is lowest in it. Open shells are unrestricted, and so is a singlet saddle, pair's complex or molecule with a partly filled d shell, where ωB97X-D3(BJ) finds that lower. Those states were tested for stability only in that functional, from which the others start. The d⁰ molecules of Cr, Ru and Os were tested too, unless a doubt says otherwise, but are taken as open shells only where all four functionals prefer that by 8 kJ/mol or more, since exact exchange favours it. Other singlet molecules are restricted and untested. r²SCAN has no exact exchange, and usually puts barriers too low. Spin–orbit coupling is left out, but for the levels of free O, OH and halogen atoms, which are from separate first-order PBE0 runs in our DFT code.", "thermal_terms": "Ideal gases at 1 bar, of rigid rotors with unscaled harmonic vibrations, each in one conformer. The entropy of modes under about 100 cm⁻¹ is damped by Grimme's formula. All the methods share these terms.", "rates": "Transition-state theory from the free reactants over each saddle, with Eckart's tunnelling. That is in series with their meeting, as hard spheres 5 Å across, and with the products' parting, by detailed balance with such a meeting (or for a single product, with its falling apart at kT/h). They're forward rates, in the limit of high pressure, with any complex in a steady state. An error of 10 kJ/mol changes one eightfold at 300 °C. The shared entropies' error can be tenfold too, and isn't in the spread."}, "known_errors": ["Against measurements on small molecules, ωB97M-V missed three of our five marks. Its reaction enthalpies are off by 7 kJ/mol on average (8%) in 27 cases with no transition metal, which passed, and by 20 (24%) in 14 with one, which missed. Its 16 rates of abstraction are off threefold on average, which passed. Its 12 other rates are off twentyfold, and their changes between like cases by 106%, which missed. The worst are its only two of transition metals: Ti(NMe2)4 with NH3 is ten million times too slow, for no known reason, and Fe(CO)4 with H2, which changes spin, 20,000 times too fast. Its 20 activation energies are off by 7 kJ/mol (42%), which missed. In that order CCSD(T), which lacks that Ti case, is off by 6%, 16%, elevenfold, eightfold and 21%. Four more cases have no calculated rate. Nearly all the rates are of silanes and germanes, and none is of Mo, W, Ru, Rh or Ir, nor of an exchange between centres, a silylation, an addition to an oxo or a transfer of O.", "In 47 random cases with a rate, most of them small, a separate search from other random starts gave one over ten times higher in 1 (2%), by 300,000 times, and over ten times lower in 2.", "DFT refines only the potential's lowest saddle for a stage, unless that fails. ", "No site's model was checked against a measurement on a surface. So a small difference between two sites may be chance."], "molecules": {"Hf(N(CH3)2)3Cp": {"spin": "singlet", "reacting_bonds": ["Hf–N 2.05 Å, order 1.04"], "charges_e": ["Hf +0.63"], "dipole_D": 0.23, "symmetry_number": 1}, "SiH3NHSiH3": {"spin": "singlet", "reacting_bonds": ["H–N 1.01 Å, order 0.91"], "dipole_D": 0.92, "symmetry_number": 2}, "Hf(N(SiH3)2)(N(CH3)2)2Cp": {"spin": "singlet", "reacting_bonds": ["Hf–N 2.09 Å, order 0.88"], "charges_e": ["Hf +0.64"], "dipole_D": 2.62, "symmetry_number": 1}, "HN(CH3)2": {"spin": "singlet", "reacting_bonds": ["H–N 1.01 Å, order 0.98"], "dipole_D": 1.07, "symmetry_number": 1}}, "reaction_enthalpy_at_298_K_kJ_mol": {"ωB97M-V": -38.9, "PW6B95-D3(BJ)": -42.9, "PBE0-D3(BJ)": -38.9, "r²SCAN-D4": -35.7, "range": "7.2 kJ/mol, 18% of their mean size", "signs": "agree"}, "of_which_zero_point_kJ_mol": 7.8, "reaction_entropy_at_298_K_J_mol_K": -26.5, "ωB97M-V_reaction_free_energy_at_1_bar_kJ_mol": {"100 °C": -29.6, "200 °C": -27.7, "300 °C": -25.9, "400 °C": -24.2}, "paths": [{"whole_spin": "singlet", "tries": 272, "path": "The lowest found. A lower one may exist.", "stages": [{"saddle_between": "the reactants' complex and the products' complex, by descents on the potential, whose saddle is like this one", "imaginary_mode_cm-1": "998i", "enthalpy_over_the_free_reactants_at_298_K_kJ_mol": {"ωB97M-V": 8.4, "PW6B95-D3(BJ)": 6.4, "PBE0-D3(BJ)": 5.3, "r²SCAN-D4": 7.7, "range": "3.1 kJ/mol, of values near zero", "signs": "agree"}, "of_which_zero_point_kJ_mol": 3.4, "entropy_at_298_K_J_mol_K": -234.1, "parting": ["Hf–N 2.23 Å, order 0.64", "H–N 1.20 Å, order 0.51"], "forming": ["Hf–N 2.51 Å, order 0.36", "H–N 1.40 Å, order 0.33"], "other_bonds_between_the_two": ["Hf–H 2.30 Å, order 0.12"], "charge_on_the_first_reactants_atoms_e": 0.14, "structure_Å": "Hf 0.00 0.00 0.00; C 2.40 -1.25 1.49; H 2.62 -0.78 2.47; H 1.60 -1.99 1.65; H 3.31 -1.79 1.18; N 1.99 -0.27 0.50; C 2.97 0.81 0.45; H 2.64 1.60 -0.23; H 3.96 0.45 0.11; H 3.12 1.27 1.45; C 1.68 0.65 -2.60; H 1.71 -0.44 -2.49; H 1.49 0.88 -3.67; H 2.69 1.03 -2.36; N 0.66 1.24 -1.73; C 0.66 2.69 -1.83; H 0.57 3.02 -2.89; H -0.19 3.11 -1.28; H 1.59 3.14 -1.42; C -1.47 -2.75 0.57; H -1.17 -3.26 1.51; H -1.88 -3.53 -0.10; H -2.30 -2.07 0.81; N -0.36 -2.04 -0.04; C 0.62 -2.99 -0.54; H 0.19 -3.64 -1.32; H 0.99 -3.65 0.27; H 1.49 -2.47 -0.97; C -1.57 1.81 0.86; H -2.10 2.46 0.17; C -0.30 2.07 1.43; H 0.34 2.93 1.22; C 0.02 1.00 2.30; H 0.93 0.89 2.87; C -1.06 0.07 2.26; H -1.11 -0.86 2.81; C -2.05 0.58 1.38; H -3.00 0.11 1.13; Si -1.53 -1.44 -2.77; H -2.10 -1.29 -4.14; H -0.13 -1.87 -2.95; H -2.32 -2.51 -2.11; N -1.59 0.08 -1.94; H -0.59 0.73 -2.11; Si -3.03 1.02 -2.07; H -3.96 0.80 -0.93; H -2.69 2.46 -2.11; H -3.78 0.68 -3.31"}], "lowest_complexes_found": [{"what": "the products' complex", "enthalpy_over_the_free_reactants_at_298_K_kJ_mol": {"ωB97M-V": -72.3, "PW6B95-D3(BJ)": -75.9, "PBE0-D3(BJ)": -64.4, "r²SCAN-D4": -58.9, "range": "17.0 kJ/mol, 25% of their mean size", "signs": "agree"}, "entropy_at_298_K_J_mol_K": -228.8, "parting": ["Hf–N 2.56 Å, order 0.28", "H–N 2.82 Å, order 0.00"], "forming": ["Hf–N 2.16 Å, order 0.78", "H–N 1.02 Å, order 0.94"], "other_bonds_between_the_two": ["Hf–Si 3.29 Å, order 0.14"], "charge_on_the_first_reactants_atoms_e": 0.29}, {"what": "the reactants' complex", "enthalpy_over_the_free_reactants_at_298_K_kJ_mol": {"ωB97M-V": -34.3, "PW6B95-D3(BJ)": -34.5, "PBE0-D3(BJ)": -35.1, "r²SCAN-D4": -30.9, "range": "4.2 kJ/mol, 12% of their mean size", "signs": "agree"}, "entropy_at_298_K_J_mol_K": -186.1, "parting": ["Hf–N 2.08 Å, order 0.88", "H–N 1.02 Å, order 0.82"], "forming": ["Hf–N 3.89 Å, order 0.04", "H–N 2.04 Å, order 0.06"], "charge_on_the_first_reactants_atoms_e": 0.1}]}], "rates": {"°C": [100, 200, 300, 400], "log10_rate_constant_cm3_per_molecule_and_s": {"ωB97M-V": [-19.4, -18.9, -18.5, -18.2], "PW6B95-D3(BJ)": [-19.1, -18.7, -18.4, -18.1], "PBE0-D3(BJ)": [-19.0, -18.6, -18.3, -18.0], "r²SCAN-D4": [-19.3, -18.9, -18.5, -18.2], "range": [0.4, 0.3, 0.2, 0.2]}, "ωB97M-V_log10_chance_per_collision": [-9.9, -9.4, -9.1, -8.8], "ωB97M-V_limited_at_300_°C_by": "a saddle", "ωB97M-V_tunnelling_factor_at_the_highest_saddle": [1.9, 1.5, 1.3, 1.2]}, "run_times": ["search over shapes, conformers and spins, with the learned potential OrbMol-v2, 2 runs (38 atoms): 195 to 230 s each on 16 vCPUs (AMD EPYC).", "ωB97X-D3(BJ) relaxations and vibrations, and single points in four functionals, in PySCF (38 atoms): 7,710 s on 16 vCPUs (AMD EPYC).", "search over shapes, conformers and spins, with the learned potential OrbMol-v2, 2 runs (10 atoms): 15 to 25 s each on 4 vCPUs (AMD EPYC).", "ωB97X-D3(BJ) relaxations and vibrations, and single points in four functionals, in PySCF, 2 runs (10 atoms): 95 to 154 s each on 4 vCPUs (AMD EPYC, Intel Xeon).", "ωB97X-D3(BJ) relaxations and vibrations, and single points in four functionals, in PySCF (38 atoms): 4,248 s on 32 vCPUs (AMD EPYC).", "search for a reaction's path, with the learned potential OrbMol-v2 (48 atoms): 5,480 s on 16 vCPUs (AMD EPYC).", "ωB97X-D3(BJ) saddle search and vibrations, and single points in four functionals, in PySCF (48 atoms): 19,532 s on 32 vCPUs (Intel Xeon).", "ωB97X-D3(BJ) relaxation of a complex, its vibrations, and single points in four functionals, in PySCF, 2 runs (48 atoms): 12,971 to 15,529 s each on 32 vCPUs (AMD EPYC, Intel Xeon).", "search for a reaction's path, with the learned potential OrbMol-v2 (48 atoms): 3,490 s on 32 vCPUs (AMD EPYC)."]}